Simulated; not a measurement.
{"material": "I4/mmm Sr₄As₂O(001) on P-4m2 Ga₂AsP(001) [zincblende (100)]", "family": "junctions of semiconductors and insulators", "design": {"substrate": "Ga2AsP", "film": "Sr4As2O", "fit": 1}, "method": "One abrupt interface between two stoichiometric slabs in vacuum, at 0 K, with the film strained to the substrate. Indices are on the axes of each space group's standard setting. Each crystal was relaxed beforehand in r²SCAN+rVV10 in VASP. The learned potential PET-MAD ranked its faces and endings, and with D3 chose the arrangement, and but for magnetic metals and some other magnets set the film's thinning and inner displacements and each slab's far face, which DFT holds as they are. r²SCAN+rVV10 in our DFT code (PAW, 480 eV, dipole correction) relaxed up to 6 Å on each side of the interface, and the same atoms of each slab alone, for up to three pairs of endings. The values are those of the pair with the highest work of separation less the cost of its two cuts, which is the potential's less what the bare slabs gain in DFT. A further search with PET-MAD and D3 then tried Ga₂AsP(001) with endings that keep alternate atoms of a plane, as on a chessboard. Its best pair of endings was relaxed in the same way, with its next if that was within 0.5 J/m², unless the potential put them over 1.5 J/m² behind the first search's best. They're ranked against single points of the first search's leading pair on that build, whose relaxed bare film they use where they share it. In that ranking the cuts' costs are from the bare slabs' DFT energies. Any lead of under 0.4 J/m² then counts as a tie, as does one against a further pair that rests on the cost of a slab whose two faces are unlike. Band edges are those of the unstrained bulk crystals in HSE06, plus any spin–orbit shift, lined up by the atoms' potentials in each slab's middle, and followed to the interface along any field there. The spin–orbit shifts of Ga₂AsP and Sr₄As₂O are from r²SCAN in VASP.", "check_against_measurements": {"summary": "The valence offsets were compared with published measurements on 103 pairs, whatever face was measured, and the conduction offsets on 40, many of them derived from measured gaps. They were 0.91 and 0.93 eV off (root mean square). Half of the valence offsets were within 0.38 eV, but 19 missed by over 1 eV, and the worst by 3.9 eV. Sorted afterwards, those with a face that is said to be made neutral by a partly filled plane, or with a warning of a field, did no better than predicting no change, and those with a gap of over 6 eV were about 1.2 eV off. The work and the dipole are unchecked. About a fifth of the library was added after this comparison: most of its magnets, ordered alloys and semimetals, every crystal of over 24 atoms, and those with Pr, Nd or a noble gas.", "properties": {"valence offset": {"bar": "missed, with a mean error in a change of 0.92 eV, against a bar of 0.35 and 1.76 for predicting no change", "least_change_taken_as_resolved": "0.95 eV"}, "conduction offset": {"bar": "missed, with a mean error in a change of 0.70 eV, against a bar of 0.35 and 1.42 for predicting no change", "least_change_taken_as_resolved": "0.95 eV"}}}, "known_limit": "Our DFT code often warns that a k-mesh, which is shifted off Γ, lacks the crystal's symmetry. For 107 bulk crystals with that warning, the HSE06 gaps were within 0.1 eV of VASP's. Its effect on the slabs is untested.", "warnings": ["Under this face, Ga₂AsP's ordered cell has planes with unlike shares of As and P, where a random alloy's are alike. So its bare levels and the values belong to this ordering and ending, and needn't be the alloy's.", "Ga₂AsP is a small ordered cell, which stands for a crystal whose mixed atoms are usually disordered. Its gap and band edges may differ from a random one's by a few tenths of an eV.", "Nothing tests how far the two crystals would react in time, or whether this interface could be grown. Other faces, endings or oxygen contents can give very different values."], "caution": "Some of these results are doubtful; see the notes after them.", "substrate": {"formula": "Ga2AsP", "space_group": "P-4m2", "lattice_lengths_A": [3.912, 3.912, 5.561], "face": "(001)", "cells_in_the_ending": 2, "outer_planes_before_relaxing": "Ga, P₂ at 1.3 Å, Ga₂ at 2.7 Å", "on_the_relaxed_bare_face": "each element's outermost atom lies at a depth of 0.0 Å for Ga, 0.2 Å for P and 3.1 Å for As", "hse06_gap_eV": 1.76, "r2scan_rvv10_gap_without_spin_orbit_coupling_eV": 1.45, "spin_orbit_coupling_included": true, "bare_ionisation_energy_eV": 5.08, "bare_electron_affinity_eV": 3.32}, "film": {"formula": "Sr4As2O", "space_group": "I4/mmm", "lattice_lengths_A": [4.839, 4.839, 16.302], "face": "(001)", "cells_in_the_ending": 1, "outer_planes_before_relaxing": "Sr, As at 0.6 Å, Sr₂O at 2.8 Å", "on_the_relaxed_bare_face": "each element's outermost atom lies at a depth of 0.0 Å for Sr, 0.5 Å for As and 2.6 Å for O", "note": "The lattice lengths are the unstrained crystal's, and the bare levels the strained film's.", "hse06_gap_eV": 1.75, "r2scan_rvv10_gap_without_spin_orbit_coupling_eV": 1.52, "spin_orbit_coupling_included": true, "bare_ionisation_energy_eV": 3.84, "bare_electron_affinity_eV": 2.1}, "fit": "5 cells of Sr₄As₂O(001) on 8 of Ga₂AsP(001), with [120] along [110], in 122.4 Å² and 233 atoms; the film is strained by +2.3% and +2.3% in the plane and −0.9% along its normal", "values": {"valence_offset_eV": -0.41, "conduction_offset_eV": -0.42, "work_of_separation_J_per_m2": 1.08, "shortest_distance_across_A": 2.42, "interface_dipole_eV": -1.65, "alignment": "staggered (type II), with the lower conduction edge in Sr₄As₂O and the higher valence edge in Ga₂AsP"}, "standard_errors": {"work_of_separation_J_per_m2": 0.07, "valence_offset_eV": 0.39, "conduction_offset_eV": 0.39, "interface_dipole_eV": 0.31, "shortest_distance_across_A": 0.03}, "definitions": {"valence_offset_eV": "The film's valence edge less the substrate's.", "conduction_offset_eV": "The film's conduction edge less the substrate's.", "work_of_separation_J_per_m2": "The energy to part the interface into two relaxed slabs, with the film still strained.", "shortest_distance_across_A": "The shortest distance between an atom of the substrate and one of the film.", "interface_dipole_eV": "How far joining raises the film's levels against the substrate's, from where a common vacuum level puts them.", "standard_errors": "Rough allowances for tied endings, a field in a slab, charge in r²SCAN's bands or a semimetal's gap on the k-mesh. They aren't statistical, and leave out the method's own error."}, "search": ["the learned potential PET-MAD, with D3's dispersion, relaxed 32 placings of 2 pairs of endings in its first search and 32 more in its further one, and has a work of separation of 1.10 J/m² for the reported placing", "Ga₂AsP(001) is made neutral by a partly filled outer plane, and ends, before relaxing and in 2 cells of its face, in Ga, P₂ at 1.3 Å, Ga₂ at 2.7 Å", "Sr₄As₂O ends, before relaxing and in one cell of its face, in Sr, As at 0.6 Å, Sr₂O at 2.8 Å", "Ga₂AsP's indices are on its ordered cell's axes, and its (001) is the (100) face of its parent zincblende"], "other_endings": null, "bonding": "shortest distance across 2.42 Å (As–Ga, the film's atom first); contacts within 1.17 times their covalent radii and 0.7 Å of both atoms' shortest: As–Ga 3.3 per nm² at 2.42–2.46 Å, Sr–P 8.2 per nm² at 2.94–3.09 Å", "structure": {"cell_A": [[7.824, 7.824, 0.0], [-7.824, 7.824, 0.0], [0.0, 0.0, 57.6]], "symbols": "Ga As As Ga Ga P P Ga Ga As As Ga Ga P P Ga Ga As As Ga Ga P P Ga Ga As As Ga Ga P P Ga Ga As As Ga Ga P P Ga Ga As As Ga Ga P P Ga Ga As As Ga Ga P P Ga Ga As As Ga Ga P P Ga Ga As As Ga Ga P P Ga Ga As As Ga Ga P P Ga Ga As As Ga Ga P P Ga Ga As As Ga Ga P P Ga Ga As As Ga Ga P P Ga Ga As As Ga Ga P P Ga Ga As As Ga Ga P P Ga Ga As As Ga Ga P P Ga Sr As Sr Sr O As Sr Sr As Sr Sr O As Sr Sr As Sr Sr O As Sr Sr As Sr Sr O As Sr Sr As Sr Sr O As Sr Sr As Sr Sr O As Sr Sr As Sr Sr O As Sr Sr As Sr Sr O As Sr Sr As Sr Sr O As Sr Sr As Sr Sr O As Sr Sr As Sr Sr O As Sr Sr As Sr Sr O As Sr Sr As Sr Sr O As Sr Sr As Sr Sr O As Sr Sr As Sr Sr O As Sr", "substrate_atoms": 128, "positions_from_the_learned_potential_A": [[-1.96, 3.92, 6.78], [7.5, 7.83, 6.9], [0.32, 3.92, 6.9], [0.0, 5.87, 8.43], [-0.0, 1.96, 8.42], [-5.87, 9.77, 9.8], [1.96, 5.88, 9.8], [1.96, 3.91, 11.13], [-1.96, 3.91, 11.13], [0.0, 0.0, 12.57], [0.0, 3.91, 12.57], [0.0, 5.87, 14.01], [0.0, 1.96, 14.01], [1.96, 1.96, 15.35], [1.96, 5.87, 15.35], [1.96, 3.91, 16.69], [-1.96, 3.91, 16.69], [0.0, 0.0, 18.13], [0.0, 3.91, 18.13], [0.0, 5.87, 19.57], [0.0, 1.96, 19.57], [1.96, 1.96, 20.91], [1.96, 5.87, 20.91], [1.92, 3.91, 22.26], [-1.95, 3.91, 22.26], [7.78, 7.84, 23.61], [-0.03, 3.91, 23.74], [0.16, 5.85, 25.21], [-0.11, 1.91, 25.11], [-5.97, 9.42, 26.38], [2.16, 5.76, 26.63], [2.35, 3.54, 27.43], [-5.87, 7.83, 6.78], [3.59, 11.74, 6.9], [-3.59, 7.83, 6.9], [-3.91, 9.78, 8.43], [-3.91, 5.87, 8.42], [-1.96, 5.86, 9.8], [-1.95, 9.79, 9.8], [-1.96, 7.82, 11.13], [-5.87, 7.82, 11.13], [-3.91, 3.91, 12.57], [-3.91, 7.82, 12.57], [-3.91, 9.78, 14.01], [-3.91, 5.87, 14.01], [-1.96, 5.87, 15.35], [-1.96, 9.78, 15.35], [-1.96, 7.82, 16.69], [-5.87, 7.82, 16.69], [-3.91, 3.91, 18.13], [-3.91, 7.82, 18.13], [-3.91, 9.78, 19.57], [-3.91, 5.87, 19.57], [-1.96, 5.87, 20.91], [-1.96, 9.78, 20.91], [-1.88, 7.82, 22.25], [-5.87, 7.83, 22.24], [-3.88, 3.9, 23.74], [-3.86, 7.8, 23.61], [-3.97, 9.7, 25.06], [-3.8, 5.91, 25.1], [-1.81, 6.01, 26.6], [-2.07, 10.09, 26.43], [-1.41, 8.2, 27.45], [1.96, 7.83, 6.78], [3.59, 3.92, 6.9], [4.23, 7.83, 6.9], [3.91, 9.78, 8.43], [3.91, 5.87, 8.42], [-1.96, 13.69, 9.8], [-1.95, 1.96, 9.8], [5.87, 7.82, 11.13], [1.96, 7.82, 11.13], [3.91, 3.91, 12.57], [3.91, 7.82, 12.57], [3.91, 9.78, 14.01], [3.91, 5.87, 14.01], [-1.96, 13.69, 15.35], [-1.96, 1.96, 15.35], [5.87, 7.82, 16.69], [1.96, 7.82, 16.69], [3.91, 3.91, 18.13], [3.91, 7.82, 18.13], [3.91, 9.78, 19.57], [3.91, 5.87, 19.57], [-1.96, 13.69, 20.91], [-1.96, 1.96, 20.91], [5.8, 7.83, 22.25], [1.95, 7.82, 22.26], [-3.94, 11.68, 23.64], [3.86, 7.82, 23.75], [3.75, 9.8, 25.22], [3.99, 5.77, 25.1], [-1.85, 13.38, 26.42], [5.72, 9.64, 26.61], [5.32, 7.45, 27.44], [-1.96, 11.74, 6.78], [-0.32, 7.83, 6.9], [0.32, 11.74, 6.9], [0.0, 13.7, 8.43], [-0.0, 9.79, 8.42], [1.96, 9.77, 9.8], [-5.87, 5.88, 9.8], [1.96, 11.74, 11.13], [-1.96, 11.74, 11.13], [0.0, 7.82, 12.57], [0.0, 11.74, 12.57], [-0.0, 13.69, 14.01], [-0.0, 9.78, 14.01], [1.96, 9.78, 15.35], [1.96, 13.69, 15.35], [1.96, 11.74, 16.69], [-1.96, 11.74, 16.69], [0.0, 7.82, 18.13], [0.0, 11.74, 18.13], [-0.0, 13.69, 19.57], [-0.0, 9.78, 19.57], [1.96, 9.78, 20.91], [1.96, 13.69, 20.91], [2.0, 11.74, 22.26], [-1.96, 11.74, 22.25], [0.05, 7.83, 23.75], [0.02, 11.78, 23.64], [0.06, 13.76, 25.05], [-0.07, 9.87, 25.11], [1.76, 9.88, 26.64], [-5.77, 6.21, 26.37], [1.55, 12.1, 27.43], [-3.52, 7.06, 50.82], [-1.96, 3.91, 50.3], [-4.31, 4.7, 48.13], [-1.18, 6.26, 48.14], [-3.52, 7.05, 48.24], [-1.96, 3.92, 45.93], [-0.39, 0.79, 45.31], [-1.96, 3.92, 42.82], [-3.52, 7.05, 42.21], [-1.18, 6.26, 40.03], [-4.31, 4.7, 40.03], [-1.96, 3.92, 40.03], [-3.52, 7.05, 37.85], [-1.96, 3.92, 37.23], [-3.52, 7.05, 34.75], [-1.96, 3.92, 34.13], [-4.32, 4.63, 32.04], [-1.26, 6.27, 32.09], [-3.6, 7.04, 32.21], [-1.96, 3.92, 30.06], [-0.03, 1.36, 28.75], [1.17, 5.49, 50.82], [-5.09, 10.17, 50.3], [0.39, 3.13, 48.13], [3.52, 4.7, 48.14], [1.17, 5.48, 48.24], [-5.09, 10.18, 45.93], [-3.52, 7.05, 45.31], [-5.09, 10.18, 42.82], [1.17, 5.48, 42.21], [3.52, 4.7, 40.03], [0.39, 3.13, 40.03], [-5.09, 10.18, 40.03], [1.17, 5.48, 37.85], [-5.09, 10.18, 37.23], [1.17, 5.48, 34.75], [-5.09, 10.18, 34.13], [0.4, 3.21, 32.04], [3.53, 4.82, 31.97], [1.16, 5.55, 32.23], [2.69, 2.81, 29.75], [-3.88, 6.44, 28.73], [2.74, 10.19, 50.82], [4.3, 7.04, 50.3], [1.95, 7.83, 48.13], [5.08, 9.39, 48.14], [2.74, 10.18, 48.24], [4.3, 7.05, 45.93], [-1.96, 11.74, 45.31], [4.3, 7.05, 42.82], [2.74, 10.18, 42.21], [5.08, 9.39, 40.03], [1.95, 7.83, 40.03], [4.3, 7.05, 40.03], [2.74, 10.18, 37.85], [4.3, 7.05, 37.23], [2.74, 10.18, 34.75], [4.3, 7.05, 34.13], [1.95, 7.83, 31.89], [5.16, 9.39, 32.09], [2.75, 10.1, 32.22], [4.6, 7.2, 29.76], [-1.96, 11.75, 28.97], [-0.39, 0.8, 50.82], [1.17, 13.3, 50.3], [-1.18, 14.09, 48.13], [-5.87, 7.83, 48.14], [-0.39, 0.79, 48.24], [1.17, 13.31, 45.93], [2.74, 10.18, 45.31], [1.17, 13.31, 42.82], [-0.39, 0.79, 42.21], [-5.87, 7.83, 40.03], [-1.18, 14.09, 40.03], [1.17, 13.31, 40.03], [-0.39, 0.79, 37.85], [1.17, 13.31, 37.23], [-0.39, 0.79, 34.75], [1.17, 13.31, 34.13], [-1.08, 14.07, 31.91], [-5.87, 7.83, 32.02], [-0.31, 0.79, 32.2], [1.21, 12.86, 29.75], [3.65, 10.02, 28.86], [-1.96, 11.75, 50.82], [-0.39, 8.6, 50.3], [-2.74, 9.39, 48.13], [0.39, 10.96, 48.14], [-1.96, 11.74, 48.24], [-0.39, 8.61, 45.93], [1.17, 5.48, 45.31], [-0.39, 8.61, 42.82], [-1.96, 11.74, 42.21], [0.39, 10.96, 40.03], [-2.74, 9.39, 40.03], [-0.39, 8.61, 40.03], [-1.96, 11.74, 37.85], [-0.39, 8.61, 37.23], [-1.96, 11.74, 34.75], [-0.39, 8.61, 34.13], [-2.83, 9.41, 31.9], [0.38, 10.85, 31.96], [-1.96, 11.74, 32.0], [-0.68, 8.45, 29.76], [0.26, 5.63, 28.85]], "relaxed_positions_A": [[-1.96, 3.92, 6.78], [7.5, 7.83, 6.9], [0.32, 3.92, 6.9], [0.0, 5.87, 8.43], [-0.0, 1.96, 8.42], [-5.87, 9.77, 9.8], [1.96, 5.88, 9.8], [1.96, 3.91, 11.13], [-1.96, 3.91, 11.13], [0.0, 0.0, 12.57], [0.0, 3.91, 12.57], [0.0, 5.87, 14.01], [0.0, 1.96, 14.01], [1.96, 1.96, 15.35], [1.96, 5.87, 15.35], [1.96, 3.91, 16.69], [-1.96, 3.91, 16.69], [0.0, 0.0, 18.13], [0.0, 3.91, 18.13], [0.0, 5.87, 19.57], [0.0, 1.96, 19.57], [1.96, 1.96, 20.91], [1.96, 5.87, 20.91], [1.92, 3.91, 22.26], [-1.96, 3.91, 22.25], [7.79, 7.85, 23.61], [-0.04, 3.92, 23.73], [0.17, 5.85, 25.21], [-0.13, 1.92, 25.11], [-6.0, 9.46, 26.39], [2.16, 5.78, 26.62], [2.37, 3.56, 27.44], [-5.87, 7.83, 6.78], [3.59, 11.74, 6.9], [-3.59, 7.83, 6.9], [-3.91, 9.78, 8.43], [-3.91, 5.87, 8.42], [-1.96, 5.86, 9.8], [-1.95, 9.79, 9.8], [-1.96, 7.82, 11.13], [-5.87, 7.82, 11.13], [-3.91, 3.91, 12.57], [-3.91, 7.82, 12.57], [-3.91, 9.78, 14.01], [-3.91, 5.87, 14.01], [-1.96, 5.87, 15.35], [-1.96, 9.78, 15.35], [-1.96, 7.82, 16.69], [-5.87, 7.82, 16.69], [-3.91, 3.91, 18.13], [-3.91, 7.82, 18.13], [-3.91, 9.78, 19.57], [-3.91, 5.87, 19.57], [-1.96, 5.87, 20.91], [-1.96, 9.78, 20.91], [-1.89, 7.82, 22.25], [-5.87, 7.82, 22.24], [-3.87, 3.9, 23.73], [-3.87, 7.79, 23.61], [-3.99, 9.7, 25.07], [-3.78, 5.9, 25.1], [-1.79, 6.0, 26.59], [-2.1, 10.05, 26.44], [-1.38, 8.17, 27.46], [1.96, 7.83, 6.78], [3.59, 3.92, 6.9], [4.23, 7.83, 6.9], [3.91, 9.78, 8.43], [3.91, 5.87, 8.42], [-1.96, 13.69, 9.8], [-1.95, 1.96, 9.8], [5.87, 7.82, 11.13], [1.96, 7.82, 11.13], [3.91, 3.91, 12.57], [3.91, 7.82, 12.57], [3.91, 9.78, 14.01], [3.91, 5.87, 14.01], [-1.96, 13.69, 15.35], [-1.96, 1.96, 15.35], [5.87, 7.82, 16.69], [1.96, 7.82, 16.69], [3.91, 3.91, 18.13], [3.91, 7.82, 18.13], [3.91, 9.78, 19.57], [3.91, 5.87, 19.57], [-1.96, 13.69, 20.91], [-1.96, 1.96, 20.91], [5.8, 7.82, 22.25], [1.96, 7.82, 22.26], [-3.93, 11.68, 23.65], [3.87, 7.81, 23.76], [3.74, 9.8, 25.21], [4.01, 5.77, 25.11], [-1.82, 13.42, 26.44], [5.7, 9.66, 26.6], [5.3, 7.48, 27.46], [-1.96, 11.74, 6.78], [-0.32, 7.83, 6.9], [0.32, 11.74, 6.9], [0.0, 13.7, 8.43], [-0.0, 9.79, 8.42], [1.96, 9.77, 9.8], [-5.87, 5.88, 9.8], [1.96, 11.74, 11.13], [-1.96, 11.74, 11.13], [0.0, 7.82, 12.57], [0.0, 11.74, 12.57], [0.0, 13.69, 14.01], [0.0, 9.78, 14.01], [1.96, 9.78, 15.35], [1.96, 13.69, 15.35], [1.96, 11.74, 16.69], [-1.96, 11.74, 16.69], [0.0, 7.82, 18.13], [0.0, 11.74, 18.13], [0.0, 13.69, 19.57], [0.0, 9.78, 19.57], [1.96, 9.78, 20.91], [1.96, 13.69, 20.91], [1.99, 11.74, 22.26], [-1.96, 11.74, 22.24], [0.04, 7.83, 23.76], [0.02, 11.79, 23.65], [0.08, 13.77, 25.06], [-0.09, 9.88, 25.11], [1.75, 9.86, 26.62], [-5.74, 6.19, 26.38], [1.54, 12.09, 27.44], [-3.52, 7.06, 50.81], [-1.96, 3.91, 50.3], [-4.31, 4.7, 48.13], [-1.18, 6.26, 48.13], [-3.52, 7.04, 48.23], [-1.96, 3.91, 45.92], [-0.4, 0.79, 45.31], [-1.96, 3.92, 42.82], [-3.52, 7.04, 42.21], [-1.18, 6.26, 40.02], [-4.31, 4.7, 40.03], [-1.96, 3.92, 40.02], [-3.52, 7.04, 37.84], [-1.96, 3.92, 37.23], [-3.52, 7.04, 34.74], [-1.96, 3.92, 34.13], [-4.31, 4.62, 32.04], [-1.25, 6.26, 32.1], [-3.6, 7.04, 32.18], [-1.96, 3.92, 30.05], [-0.06, 1.34, 28.79], [1.17, 5.49, 50.81], [-5.09, 10.17, 50.3], [0.39, 3.13, 48.13], [3.52, 4.7, 48.13], [1.17, 5.48, 48.23], [-5.09, 10.17, 45.92], [-3.52, 7.05, 45.31], [-5.09, 10.17, 42.82], [1.17, 5.48, 42.21], [3.52, 4.7, 40.02], [0.39, 3.13, 40.03], [-5.09, 10.17, 40.02], [1.17, 5.48, 37.84], [-5.09, 10.18, 37.23], [1.17, 5.48, 34.74], [-5.09, 10.17, 34.13], [0.39, 3.21, 32.04], [3.53, 4.8, 31.97], [1.16, 5.55, 32.21], [2.71, 2.77, 29.75], [-3.86, 6.48, 28.78], [2.73, 10.19, 50.81], [4.3, 7.04, 50.3], [1.95, 7.83, 48.13], [5.08, 9.39, 48.13], [2.74, 10.17, 48.23], [4.3, 7.04, 45.92], [-1.96, 11.74, 45.31], [4.3, 7.04, 42.82], [2.74, 10.17, 42.21], [5.08, 9.39, 40.02], [1.95, 7.83, 40.03], [4.3, 7.04, 40.02], [2.74, 10.17, 37.84], [4.3, 7.05, 37.23], [2.74, 10.17, 34.74], [4.3, 7.04, 34.13], [1.95, 7.83, 31.9], [5.16, 9.39, 32.1], [2.75, 10.11, 32.21], [4.59, 7.19, 29.76], [-1.96, 11.74, 28.97], [-0.39, 0.8, 50.81], [1.17, 13.3, 50.3], [-1.18, 14.09, 48.13], [-5.87, 7.83, 48.13], [-0.39, 0.78, 48.23], [1.17, 13.3, 45.92], [2.73, 10.18, 45.31], [1.17, 13.3, 42.82], [-0.39, 0.79, 42.21], [-5.87, 7.83, 40.02], [-1.18, 14.09, 40.03], [1.17, 13.3, 40.02], [-0.39, 0.78, 37.84], [1.17, 13.3, 37.23], [-0.39, 0.79, 34.74], [1.17, 13.3, 34.13], [-1.09, 14.07, 31.92], [-5.87, 7.83, 32.03], [-0.32, 0.79, 32.18], [1.2, 12.88, 29.74], [3.64, 10.02, 28.87], [-1.96, 11.75, 50.81], [-0.39, 8.6, 50.3], [-2.74, 9.39, 48.13], [0.39, 10.96, 48.13], [-1.96, 11.74, 48.23], [-0.39, 8.61, 45.92], [1.17, 5.48, 45.31], [-0.39, 8.61, 42.82], [-1.96, 11.74, 42.21], [0.39, 10.96, 40.02], [-2.74, 9.39, 40.03], [-0.4, 8.61, 40.02], [-1.96, 11.74, 37.84], [-0.4, 8.61, 37.23], [-1.96, 11.74, 34.74], [-0.39, 8.61, 34.13], [-2.82, 9.41, 31.92], [0.38, 10.85, 31.97], [-1.96, 11.74, 32.0], [-0.68, 8.46, 29.76], [0.26, 5.63, 28.87]], "largest_force_eV_per_A": 0.038}, "notes_on_the_results": {"warnings": ["Ga₂AsP's bare levels, and so the dipole, are those of its partly filled plane, and may be far from a real surface's. So may the line-up, where the crystals hardly bond.", "Another arrangement ties with the reported one, so its values could have come first."], "why_null": "Values of other_endings that aren't known to be sound are left out."}, "run_times": ["structure search with the learned potential PET-MAD and D3 (233 atoms): 661 s on 16 vCPUs (AMD EPYC).", "r²SCAN+rVV10 potentials and edges of a bulk crystal in our DFT code, 2 runs (4 to 7 atoms): 7 to 9 s each on 16 vCPUs (Intel Xeon).", "HSE06 band edges of a bulk crystal in our DFT code, 2 runs (4 to 7 atoms): 6 to 8 s each on 16 vCPUs (AMD EPYC).", "r²SCAN+rVV10 relaxation of a slab in our DFT code, 5 runs (105 to 233 atoms): 146 to 1,176 s each on 16 vCPUs (AMD EPYC, Intel Xeon).", "r²SCAN+rVV10 single point of a slab in our DFT code, 5 runs (105 to 233 atoms): 89 to 501 s each on 16 vCPUs (AMD EPYC).", "structure search with the learned potential PET-MAD and D3 (233 atoms): 607 s on 16 vCPUs (AMD EPYC).", "r²SCAN+rVV10 single point of a slab in our DFT code, 6 runs (128 to 233 atoms): 59 to 1,416 s each on 16 vCPUs (AMD EPYC, Intel Xeon).", "r²SCAN+rVV10 single point of a slab in our DFT code (105 atoms): 147 s on 8 vCPUs (AMD EPYC).", "potentials and band edges of a bulk crystal in our DFT code, in r²SCAN+rVV10, 2 runs (4 to 7 atoms): 4 to 9 s each on 16 vCPUs (AMD EPYC, Intel Xeon).", "r²SCAN+rVV10 relaxation of a slab in our DFT code, 2 runs (233 atoms): 490 to 586 s each on 32 vCPUs (AMD EPYC).", "r²SCAN+rVV10 relaxation of a slab in our DFT code, 2 runs (128 atoms): 187 to 429 s each on 16 vCPUs (Intel Xeon).", "energies of bare slabs, with their faces cut and relaxed, in the learned potential PET-MAD with D3, 2 runs (128 atoms): 29 to 34 s each on 4 vCPUs (AMD EPYC).", "HSE06 band edges of Ga₂AsP, at listed points and over the zone, in our DFT code (4 atoms): 11 s on 16 vCPUs (Intel Xeon).", "HSE06 band edges of Sr₄As₂O, at listed points and over the zone, in our DFT code (7 atoms): 14 s on 16 vCPUs (AMD EPYC)."]}